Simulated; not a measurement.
{"property": "how strain changes a point defect's energies", "host": "rutile GeO2", "formula": "GeO2", "defect": "a vacancy of Ge paired with a vacancy of O", "symbol": "v_Ge–v_O", "method": "Plane-wave PAW DFT, in a supercell of 144 sites with one k-point away from Γ, Gaussian smearing of 0.01 eV and no symmetry, at 0 K and without vibrations, dispersion or spin–orbit coupling. Each charge starts from its own lowest site, structure and spin, which a search of many sites, rebonded shapes and random moves had found in r²SCAN and HSE06, without strain and with an older build. HSE06 relaxed the atoms to 0.005 eV/Å without strain, and to 0.01 at each strain of the series. DD-r²SCAN and r²SCAN each moved the atoms again, without strain. Each method has its own lattice and elastic constants, and its cutoff's middle is 510 eV in HSE06, 570 eV in DD-r²SCAN and 570 eV in r²SCAN. DD-r²SCAN is a dielectric-dependent global hybrid on r²SCAN, whose 24.9% of exact exchange is the inverse of r²SCAN's optical permittivity. G₀W₀ gives only the slope of the host's gap, on r²SCAN's orbitals and lattice and among 4×4×4 k-points, and warned that its gap or screening isn't converged. Each relaxed cell was searched for lower electronic states, with an open shell's net spin held. A strained one starts from the unstrained structure and magnetic order, so another form may come lower under strain. Dipoles come from the stress less the perfect supercell's, averaged over the defect's own symmetry. Charged formation energies have Kumagai and Oba's correction, with r²SCAN's static permittivity and its slope in the strain. Their dipoles take the band edge's own slope, in place of the program's estimated offset.", "known_error": "Against measurements, and as a share of their mean size, HSE06 missed the volumes of 12 dopants in Si, Ge, GaAs and diamond by 20% on average, the pressure shifts of 16 levels in Si, Ge, GaAs and InP by 19%, and the traceless dipoles of 6 defects in Si and diamond by 26%, with every clear sign right. Most of those levels' shifts are largely the band's own. No other host was checked, and so no oxide or nitride.", "definitions": "Strain and stress are positive in tension. The conventional cell's a lies along x and its b in the plane of x and y, and tensors are listed as xx, yy, zz, yz, xz and xy. The elastic dipole is minus the formation energy's slope in the strain, with the atoms' chemical potentials fixed. The relaxation volume is that energy's slope in the pressure, where 1 Å³ is 6.24 meV/GPa. It's the crystal's change of volume at a fixed number of sites. An atom's listed neighbours are only its nearest, and may leave out bonds that are over about a tenth longer. So these volumes and the series leave out the new site that a vacancy's atom may take elsewhere, which its formation volume and enthalpy would include. A charged defect's values depend on where its electrons go, and have the Fermi level tied to the valence band's top unless they name the conduction band. Where a strain splits either edge, dipoles and slopes take its mean, while the series takes the highest valence state and the lowest conduction one. Under biaxial strain the crystal is a film on the named plane with a free face, and under uniaxial stress a bar along the named direction with free sides, both by linear elasticity. Slopes are for the printed orientation under each equivalent plane or direction. The series takes at each sign the one that lowers the energy most, as if the defect could turn. Each charge is oriented and turned by itself, so the difference of two charges' printed slopes needn't be a level's. The values hold only for the printed form and its copies under the host's symmetry. Any form on an unlike site or along an unlike bond wasn't strained, though it can lie close in energy and have slopes of the other sign.", "notes": ["By the search it can also take the charge +1 and +2, at which it wasn't strained.", "All the methods share a supercell and k-point that needn't have the host's symmetry. Where an unpaired electron has nearly equal orbitals to choose from, that can pick one or turn the dipole."], "host_crystal": {"space_group": "P4_2/mnm", "a_b_c_Å": {"HSE06": [4.408, 4.408, 2.861], "DD-r²SCAN": [4.369, 4.369, 2.844], "r²SCAN": [4.412, 4.412, 2.87]}, "volume_per_atom_Å3": {"HSE06": 9.27, "DD-r²SCAN": 9.05, "r²SCAN": 9.31}, "bulk_modulus_GPa": {"HSE06": 244, "DD-r²SCAN": 274, "r²SCAN": 241}, "elastic_constants_in_HSE06_GPa": {"C11": 330, "C12": 179, "C13": 183, "C33": 603, "C44": 158, "C66": 261}, "band_gap_eV": {"HSE06": 3.85, "DD-r²SCAN": 5.43, "r²SCAN": 2.5}, "gap_under_pressure_meV_per_GPa": {"HSE06": 52.8, "DD-r²SCAN": 52.1, "r²SCAN": 51.4, "G₀W₀": 64.3}, "dipole_to_add_per_unit_charge_for_the_conduction_band_in_HSE06_eV": [11.6, 11.6, 20.1, 0.0, 0.0, 0.0]}, "states": [{"charge": -1, "net_spin_μB": 1, "structure_in_HSE06": {"point_group_within_0.04_Å": "1", "in_words": "A site of Ge, which in the perfect crystal has 6 neighbours at a mean 1.89 Å, is empty, with 5 O at 1.93 to 1.99 Å from its middle. A site of O, which in the perfect crystal has 3 neighbours at a mean 1.89 Å, is empty, with 2 Ge at 2.10 to 2.15 Å from its middle. The largest moments, in μB, are 0.83 on O.", "nearest_atoms_Å": ["O 1.29 -1.29 0.78", "O 1.83 0.96 -0.73", "O -0.47 0.48 -2.23", "O -1.00 -1.82 -0.71", "O 1.25 -1.41 -2.24", "Ge 0.61 -0.62 2.21", "Ge -1.94 1.95 0.68"]}, "elastic_dipole_eV": {"HSE06": [10.8, 9.5, 1.8, -5.3, 3.8, -6.1], "DD-r²SCAN": [11.0, 9.6, 1.2, -5.6, 3.9, -6.7], "r²SCAN": [7.4, 7.4, 0.0, -3.6, 3.6, -3.8]}, "relaxation_volume_Å3": {"HSE06": 5.9, "DD-r²SCAN": 5.1, "r²SCAN": 4.2}, "relaxation_volume_with_the_Fermi_level_at_the_conduction_band_Å3": {"HSE06": -2.6, "DD-r²SCAN": -3.2, "r²SCAN": -4.1}, "slopes_of_the_formation_energy": {"meV_per_%_of_biaxial_strain": {"(0 0 1)": {"HSE06": -193, "DD-r²SCAN": -199, "r²SCAN": -148}}, "meV_per_%_of_strain_under_uniaxial_stress": {"[1 0 0]": {"HSE06": -62, "DD-r²SCAN": -62, "r²SCAN": -39}, "[0 1 0]": {"HSE06": -44, "DD-r²SCAN": -42, "r²SCAN": -39}}}}, {"charge": -2, "net_spin_μB": 0, "structure_in_HSE06": {"point_group_within_0.1_Å": "m", "in_words": "A site of Ge, which in the perfect crystal has 6 neighbours at a mean 1.88 Å, is empty, with 5 O at 1.93 to 1.99 Å from its middle. A site of O, which in the perfect crystal has 3 neighbours at a mean 1.88 Å, is empty, with 2 Ge at 2.10 to 2.17 Å from its middle.", "nearest_atoms_Å": ["O -1.29 -1.29 0.78", "O -1.33 -1.33 -2.23", "O 0.99 -1.82 -0.71", "O 0.48 0.48 -2.23", "O -1.82 0.99 -0.71", "Ge -0.62 -0.62 2.21", "Ge 1.96 1.96 0.68"]}, "elastic_dipole_eV": {"HSE06": [11.9, 11.9, 4.0, -3.2, -3.2, 4.1], "DD-r²SCAN": [12.0, 12.0, 3.5, -3.3, -3.3, 4.5], "r²SCAN": [11.0, 11.0, 3.4, -3.1, -3.1, 3.7]}, "relaxation_volume_Å3": {"HSE06": 7.0, "DD-r²SCAN": 6.2, "r²SCAN": 6.5}, "relaxation_volume_with_the_Fermi_level_at_the_conduction_band_Å3": {"HSE06": -9.9, "DD-r²SCAN": -10.5, "r²SCAN": -9.9}, "slopes_of_the_formation_energy": {"meV_per_%_of_biaxial_strain": {"(0 0 1)": {"HSE06": -213, "DD-r²SCAN": -218, "r²SCAN": -200}}, "meV_per_%_of_strain_under_uniaxial_stress": {"[1 0 0], [0 1 0]": {"HSE06": -59, "DD-r²SCAN": -57, "r²SCAN": -53}}}}], "levels": [{"transition": "(-1/-2)", "above_the_valence_band_eV": {"HSE06": 1.56, "DD-r²SCAN": 2.31, "r²SCAN": 0.76}, "growth_of_its_distance_from_the_valence_band_meV_per_GPa": {"HSE06": 7, "DD-r²SCAN": 6, "r²SCAN": 15}, "growth_of_its_distance_from_the_conduction_band_meV_per_GPa": {"HSE06": 46, "DD-r²SCAN": 46, "r²SCAN": 37}}], "agreement_of_the_methods": "Each of the defect's volumes and slopes has 3 methods. Of the 11 that aren't close to zero, they agree on every sign, and their range is a median 20% of the largest size. They agree on the order of the charges' volumes.", "series_in_HSE06": {"hydrostatic_pressure": {"volume_change_%": [-1.5, 0.0, 1.5], "pressure_GPa": [3.84, 0.0, -3.49], "band_gap_eV": [4.052, 3.854, 3.665], "charge_-1": {"change_in_formation_energy_meV": [120, 0, -145], "mean_distance_from_an_empty_site_of_Ge_to_its_neighbours_Å": [1.94, 1.972, 1.995], "mean_distance_from_an_empty_site_of_O_to_its_neighbours_Å": [2.105, 2.126, 2.148]}, "charge_-2": {"change_in_formation_energy_meV": [147, 0, -170], "mean_distance_from_an_empty_site_of_Ge_to_its_neighbours_Å": [1.953, 1.975, 1.996], "mean_distance_from_an_empty_site_of_O_to_its_neighbours_Å": [2.111, 2.133, 2.156]}, "(-1/-2)_above_the_valence_band_eV": [1.592, 1.565, 1.54]}, "biaxial_strain_on_(0 0 1)": {"strain_%": [-2.0, -1.0, 0.0, 1.0, 2.0], "stress_GPa": [-8.97, -4.23, 0.0, 3.73, 6.98], "volume_change_per_unit_strain": 1.39, "band_gap_eV": [4.126, 3.977, 3.854, 3.756, 3.685], "rise_of_the_valence_top_beyond_its_mean_slope_meV": [-15, -4, 0, -4, -15], "charge_-1": {"change_in_formation_energy_meV": [318, 177, 0, -208, -446], "mean_distance_from_an_empty_site_of_Ge_to_its_neighbours_Å": [1.935, 1.954, 1.972, 1.988, 2.003], "mean_distance_from_an_empty_site_of_O_to_its_neighbours_Å": [2.083, 2.104, 2.126, 2.147, 2.169]}, "charge_-2": {"change_in_formation_energy_meV": [362, 198, 0, -227, -480], "mean_distance_from_an_empty_site_of_Ge_to_its_neighbours_Å": [1.94, 1.958, 1.975, 1.99, 2.002], "mean_distance_from_an_empty_site_of_O_to_its_neighbours_Å": [2.089, 2.111, 2.133, 2.156, 2.179]}, "(-1/-2)_above_the_valence_band_eV": [1.609, 1.586, 1.565, 1.546, 1.53]}, "uniaxial_stress_along_[1 0 0]_unless_another_is_named": {"strain_%": [-1.0, 0.0, 1.0], "stress_GPa": [-2.19, 0.0, 2.19], "volume_change_per_unit_strain": 0.38, "band_gap_eV": [3.891, 3.854, 3.829], "rise_of_the_valence_top_beyond_its_mean_slope_meV": [-7, 0, -6], "charge_-1": {"direction": ["[0 1 0]", null, "[1 0 0]"], "change_in_formation_energy_meV": [44, 0, -62], "mean_distance_from_an_empty_site_of_Ge_to_its_neighbours_Å": [1.97, 1.972, 1.979], "mean_distance_from_an_empty_site_of_O_to_its_neighbours_Å": [2.12, 2.126, 2.131]}, "charge_-2": {"change_in_formation_energy_meV": [67, 0, -53], "mean_distance_from_an_empty_site_of_Ge_to_its_neighbours_Å": [1.971, 1.975, 1.979], "mean_distance_from_an_empty_site_of_O_to_its_neighbours_Å": [2.128, 2.133, 2.14]}, "(-1/-2)_above_the_valence_band_eV": [1.588, 1.565, 1.575]}}, "run_times": ["HSE06 relaxation and search for lower states of the perfect supercell, in the DFT code (144 atoms): 21 s on one H200.", "HSE06 relaxation and search for lower states, in the DFT code, 2 runs (142 atoms): 27 to 49 s each on one H200.", "HSE06 relaxations and searches for lower states under strain of the perfect supercell, in the DFT code, 3 runs (144 atoms): 35 to 42 s each on one H200.", "HSE06 relaxations and searches for lower states under strain of the perfect supercell, in the DFT code (144 atoms): 75 s on one H100.", "HSE06 relaxations and searches for lower states under strain, in the DFT code, 2 runs (142 atoms): 153 to 240 s each on one H200.", "DD-r²SCAN relaxation and search for lower states of the perfect supercell, in the DFT code (144 atoms): 28 s on one H200.", "DD-r²SCAN relaxation and search for lower states, in the DFT code, 2 runs (142 atoms): 39 to 46 s each on one H200.", "r²SCAN relaxation and search for lower states of the perfect supercell, in the DFT code (144 atoms): 155 s on 8 vCPUs (Intel Xeon).", "r²SCAN relaxation and search for lower states, in the DFT code, 2 runs (142 atoms): 172 to 564 s each on 8 vCPUs (AMD EPYC)."]}